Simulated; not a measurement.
{"formula": "GdAt3", "space_group": "R-3", "property": "altermagnetism and spin splitting", "method": {"name": "r²SCAN+rVV10", "program": "dft", "known_error": "Its classing of a given order agreed with a second analysis for all 137 antiferromagnets in our tests, so it is as sure as the calculated order and structure."}, "notes": ["The values leave out spin–orbit coupling.", "The remaining notes are on the crystal's structure and ground state.", "Nearly all the compounds of At from which the hull is built are copies of like elements' compounds, so a missing competing phase is likelier than usual.", "Spin–orbit coupling, left out unless a result names it, is strong in At. In our r²SCAN tests it raised four astatides' formation energies by 0.2 eV per At atom, lowered KAtF₄'s by as much, and narrowed the astatides' gaps by up to 0.9 eV.", "The gap in r²SCAN+rVV10 is typically 20 to 30% too narrow, by our tests.", "With spin–orbit coupling a gap in r²SCAN+rVV10 is usually too narrow, so it needn't be nearer the real one than the gap without.", "r²SCAN+rVV10 can choose the wrong magnetic order, or give one to a crystal that really has none."], "values": {"is_altermagnet": false, "largest_spin_moment_within_a_sphere_μB": 7.03}, "structure": {"cell": {"a": 7.692, "c": 21.4}, "sites": [["Gd", "6c", 0, 0, 0.1663], ["At", "18f", 0.0009, 0.3373, 0.4141]], "relaxed_in": "r²SCAN+rVV10", "starting_structure": "a guess, made by putting other elements into another crystal's structure, with its cell estimated from like compounds, by learned potentials and a fit to DFT's volumes"}, "ground_state": {"method": "r²SCAN+rVV10", "program": "dft", "energy_above_hull_meV_per_atom": 0, "magnetic_order": "antiferromagnetic"}, "notes_on_the_results": {"notes": ["In the calculated order, spins are opposed in all of the Gd–Gd pairs at 4.44 Å. The real crystal's pattern can be another.", "It isn't an altermagnet, since an inversion takes one spin's atoms to the other's, which makes the two spins' bands the same at every k-point. None of the orders that were searched is one."]}}